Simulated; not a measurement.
{"formula": "Ac2Ge2O7", "space_group": "P1", "property": "Bader charges", "method": {"name": "r²SCAN, with Bader's analysis of the density", "program": "our DFT code", "known_error": "In our tests on over 100 crystals, our DFT code's and VASP's mean charges of an element differed by 0.01 e in the median, and by about 0.3 e at most, in perchlorates, where our DFT code's match a calculation with all the electrons."}, "notes": ["Sites are numbered by element in the order of the structure's list, and are given only where an element's atoms differ by 0.05 e or more.", "A Bader charge is not an oxidation state: in a salt it's usually smaller, and in an alloy it also counts how the atoms share the space.", "Our own script averages the atoms' charges, and gives any maximum of the density on a bond between two like atoms of a non-metal or metalloid to those atoms.", "The values leave out spin–orbit coupling.", "The remaining notes are on the crystal's structure and ground state.", "The gap in r²SCAN is typically 20 to 30% too narrow, by our tests."], "values": {"mean_charges_e": {"Ac": 2.37, "Ge": 2.43, "O": -1.37}, "charges_of_unlike_sites_e": {"O1": -1.36, "O2": -1.4, "O3": -1.38, "O4": -1.36, "O5": -1.38, "O6": -1.38, "O7": -1.33, "O8": -1.35, "O9": -1.37, "O10": -1.34, "O11": -1.36, "O12": -1.4, "O13": -1.38, "O14": -1.38}, "mean_basin_volumes_Å3": {"Ac": 21.4, "Ge": 8.1, "O": 15.7}}, "structure": {"cell": {"a": 7.097, "b": 7.261, "c": 7.291, "alpha": 63.96, "beta": 88.05, "gamma": 89.13}, "sites": [["Ac", "1a", 0, 0, 0], ["Ac", "1a", 0.0678, 0.5202, 0.4804], ["Ac", "1a", 0.3112, -0.0023, 0.4899], ["Ac", "1a", 0.5774, 0.4375, 0.8499], ["Ge", "1a", 0.1129, 0.4807, 0.9666], ["Ge", "1a", 0.4635, 0.8713, 0.0458], ["Ge", "1a", 0.5804, 0.4351, 0.3521], ["Ge", "1a", 0.8111, 0.0112, 0.498], ["O", "1a", 0.0246, 0.6109, 0.102], ["O", "1a", 0.2479, 0.6184, 0.736], ["O", "1a", 0.2566, 0.2666, 0.0979], ["O", "1a", 0.3064, 0.9642, 0.8492], ["O", "1a", 0.3225, 0.8096, 0.2674], ["O", "1a", 0.3683, 0.3458, 0.4836], ["O", "1a", 0.5597, 0.6198, 0.0927], ["O", "1a", 0.6379, 0.8414, 0.6474], ["O", "1a", 0.6455, 0.0452, 0.9984], ["O", "1a", 0.6751, 0.2242, 0.3109], ["O", "1a", 0.7161, 0.5094, 0.4974], ["O", "1a", 0.931, 0.3878, 0.8661], ["O", "1a", 0.9656, 0.9044, 0.3775], ["O", "1a", 0.972, 0.117, 0.6058]], "relaxed_in": "r²SCAN", "starting_structure": "a guess, made by putting other elements into another crystal's structure, and relaxing or resizing it with learned potentials"}, "ground_state": {"method": "r²SCAN", "program": "our DFT code", "energy_above_hull_meV_per_atom": 0, "magnetic_order": "none"}, "run_times": {"this_property": ["Our DFT code, r²SCAN single point with Bader charges (22 atoms, 120 k-points): 82 s on 16 vCPUs (Intel Xeon)."]}}